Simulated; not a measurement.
{"series": "Adsorption of the hydrides of C, N, O and F on GaN(0001), with three F for every four top Ga atoms", "what_changes": "the element", "about": "These values are gathered from the members' own records, and the series may have further members that aren't given here. A pair of members is compared in the methods that have both. The methods disagree on it if two put it in opposite orders, each by more than any stated margin, and it's otherwise too close to tell if one is within that margin. Signs are counted likewise. A percentage is null where the mean size is within the margin. Agreement between methods doesn't show that they're right.", "quantities": [{"quantity": "adsorption energy, in eV", "methods_and_checks": ["Plane-wave PAW DFT, with one adsorbate in a periodic slab's cell. A learned potential proposed the poses, r²SCAN+rVV10 relaxed the best, and the other functionals took its lowest structure, which they relaxed again on metals and left as it was elsewhere, so another form may be lower in them. Each value is for the lowest structure found in which the adsorbate stays whole, counted from the clean slab and the free adsorbate, and is negative for binding. A member that reacted in every start, or in effect in its lowest structure, is missing. Reactions weren't searched for and no barrier was calculated, so a member with no remark on a lower product may be only metastable too. Members can also differ in their cell, as each one's coverage shows, and unlike surfaces in their slab's thickness and in how fully they're ended."], "members": [{"member": "CH4", "note": "1.0 per nm²; C partly bonded to the surface's Ga at 2.41 Å, with 2 Ga–F bonds of the slab opened; its class is unchecked against measurements", "r²SCAN+rVV10": -0.3, "rev-vdW-DF2": -0.12, "RPBE-D3": -0.17, "HSE06-D3": -0.32, "ωB97M-V": -0.25}, {"member": "NH3", "note": "1.0 per nm²; N bonded to the surface's Ga at 1.98 Å, hydrogen-bonded, with 3 Ga–F bonds of the slab opened; its class is unchecked against measurements", "r²SCAN+rVV10": -2.56, "rev-vdW-DF2": -2.34, "RPBE-D3": -2.39, "HSE06-D3": -2.65, "ωB97M-V": -2.5}, {"member": "H2O", "note": "1.0 per nm²; O bonded to the surface's Ga at 1.93 Å, hydrogen-bonded, with 2 Ga–F bonds of the slab opened; its class is unchecked against measurements", "r²SCAN+rVV10": -1.94, "rev-vdW-DF2": -1.67, "RPBE-D3": -1.57, "HSE06-D3": -1.9, "ωB97M-V": -1.85}, {"member": "HF", "note": "1.0 per nm²; F bonded to the surface's Ga at 1.89 Å, hydrogen-bonded, with 1 F–H bond much stretched, with 2 Ga–F bonds of the slab opened; its class is unchecked against measurements; its own record has a doubt", "r²SCAN+rVV10": -1.31, "rev-vdW-DF2": -1.05, "RPBE-D3": -0.86, "HSE06-D3": -1.16, "ωB97M-V": -1.17}], "agreement": {"margin": 0.05, "all methods": {"on_each_member's_sign": {"agree": 4, "disagree": 0}, "on_each_pair's_order": {"agree": 6, "disagree": 0}}, "rev-vdW-DF2 against r²SCAN+rVV10": {"on_each_member's_sign": {"agree": 4, "disagree": 0}, "on_each_pair's_order": {"agree": 6, "disagree": 0}, "mean_difference": 0.233, "mean_absolute_difference_as_percent_of_the_mean_size": 15.2, "mean_absolute_difference_in_changes_between_members_as_percent_of_their_mean_size": 4.2}, "RPBE-D3 against r²SCAN+rVV10": {"on_each_member's_sign": {"agree": 4, "disagree": 0}, "on_each_pair's_order": {"agree": 6, "disagree": 0}, "mean_difference": 0.28, "mean_absolute_difference_as_percent_of_the_mean_size": 18.3, "mean_absolute_difference_in_changes_between_members_as_percent_of_their_mean_size": 15.7}, "HSE06-D3 against r²SCAN+rVV10": {"on_each_member's_sign": {"agree": 4, "disagree": 0}, "on_each_pair's_order": {"agree": 6, "disagree": 0}, "mean_difference": 0.02, "mean_absolute_difference_as_percent_of_the_mean_size": 4.9, "mean_absolute_difference_in_changes_between_members_as_percent_of_their_mean_size": 10.5}, "ωB97M-V against r²SCAN+rVV10": {"on_each_member's_sign": {"agree": 4, "disagree": 0}, "on_each_pair's_order": {"agree": 6, "disagree": 0}, "mean_difference": 0.085, "mean_absolute_difference_as_percent_of_the_mean_size": 5.6, "mean_absolute_difference_in_changes_between_members_as_percent_of_their_mean_size": 4.0}}}]}